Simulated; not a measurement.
{"property": "segregation of a dopant, solute or vacancy to a planar fault", "host": "Mo", "host_structure": "bcc", "fault": "coherent twin boundary on (1 1 2)", "guest": "Cd on a site of Mo", "series": ["Guests on sites of Mo at the coherent twin boundary on (1 1 2) in bcc Mo"], "definition": "A segregation energy is that of the cell with the guest at a site, less that with it at the reference, 9.0 Å from the fault's middle. A negative one means that the fault binds the guest. The crystal is mirrored across the boundary.", "method": "r²SCAN, with plane waves and PAW, in a fixed periodic cell of 168 sites, in which the faults lie 18 Å apart and the guest 8.9 Å from its images. The learned potential PET-MAD, which knows no charge, relaxed 15 starts, with the guest or its neighbours pushed off each site. r²SCAN relaxed every atom, from each ideal site, keeping each start's symmetry, with each grain's centre held sideways, and also the joint centre of the two twin planes. The plane waves faded out smoothly about a cutoff of 450 eV, with Gaussian smearing of 0.2 eV, and energies are taken to zero width. It was relaxed on 4×4×1 k-points, and its energy is on 7×7×2. The DFT code's search for lower electronic states ran on each final structure, on the coarser mesh, and included magnetic ones. PBEsol and RPBE repeated the main sites as single points on r²SCAN's structures, at 300 and 300 eV. The structures were scaled by 0.993 for PBEsol and 1.008 for RPBE, which brings the pure host to that functional's own volume. There is no spin–orbit coupling, and no vibration or temperature. Neighbours are listed out to 3.33 Å, or to 1.22 times the nearest one's distance if that is more.", "known_errors": "These segregation energies haven't been checked against measurements. Wider or longer cells, or denser k-meshes, moved the energies of ten substitutional solutes in nonmagnetic elemental metals by 0.005 eV (5%) on average, and at most by 0.02. Larger cells weren't tried in compounds. A search with three times the starts and no symmetry changed one of 13 cases drawn at random, none of them an interstitial, by over 0.01 eV. That was Ni in TiN, by 0.06, which can leave its site in several directions. A metal's expansion is an estimate, corrected by the finer mesh's stress and a guessed stiffness, and can differ by 0.05 Å from its relaxed structure's.", "segregation_energy_on_the_site_nearest_the_fault's_middle_eV": {"r2SCAN": -0.216, "PBEsol": -0.192, "RPBE": -0.198}, "agreement": "The methods agree on the sign. They span 0.024, or 12% of their mean size.", "lowest_site_near_the_fault": {"height_ang": -1.36, "segregation_energy_eV": {"r2SCAN": -0.266, "PBEsol": -0.243, "RPBE": -0.237}}, "sites": [{"height_ang": 0.0, "segregation_energy_eV": {"r2SCAN": -0.216, "PBEsol": -0.192, "RPBE": -0.198}, "r2SCAN": {"without_the_guest": {"neighbours_ang": "2 Mo at 2.729, 2 Mo at 2.762, 4 Mo at 2.767, 4 Mo at 3.171, 2 Mo at 3.186", "bader_charge_e": 0.0}, "neighbours_ang": "1 Mo at 2.800, 2 Mo at 2.809, 4 Mo at 2.842, 1 Mo at 2.879, 4 Mo at 3.113, 2 Mo at 3.215", "move_off_the_site_ang": 0.07, "bader_charge_e": -0.27, "segregation_on_the_coarser_mesh_eV": -0.226}}, {"height_ang": -1.36, "segregation_energy_eV": {"r2SCAN": -0.266, "PBEsol": -0.243, "RPBE": -0.237}, "r2SCAN": {"without_the_guest": {"neighbours_ang": "1 Mo at 2.698, 3 Mo at 2.711, 2 Mo at 2.729, 2 Mo at 2.767, 1 Mo at 3.130, 2 Mo at 3.143, 2 Mo at 3.171", "bader_charge_e": -0.02}, "neighbours_ang": "1 Mo at 2.732, 2 Mo at 2.778, 1 Mo at 2.799, 1 Mo at 2.805, 1 Mo at 2.829, 2 Mo at 2.847, 1 Mo at 3.091, 4 Mo at 3.131", "move_off_the_site_ang": 0.05, "bader_charge_e": -0.28, "segregation_on_the_coarser_mesh_eV": -0.287}}, {"height_ang": -2.61, "segregation_energy_eV": {"r2SCAN": 0.027}, "r2SCAN": {"without_the_guest": {"neighbours_ang": "2 Mo at 2.711, 1 Mo at 2.719, 2 Mo at 2.729, 2 Mo at 2.734, 1 Mo at 2.762, 4 Mo at 3.143, 1 Mo at 3.150, 1 Mo at 3.186", "bader_charge_e": 0.01}, "neighbours_ang": "3 Mo at 2.791, 5 Mo at 2.814, 2 Mo at 3.094, 2 Mo at 3.123, 1 Mo at 3.150, 1 Mo at 3.175", "move_off_the_site_ang": 0.02, "bader_charge_e": -0.25, "segregation_on_the_coarser_mesh_eV": 0.005}}, {"height_ang": -7.75, "segregation_energy_eV": {"r2SCAN": 0.02}, "r2SCAN": {"without_the_guest": {"neighbours_ang": "7 Mo at 2.728, 1 Mo at 2.735, 6 Mo at 3.150", "bader_charge_e": 0.0}, "neighbours_ang": "7 Mo at 2.804, 1 Mo at 2.806, 5 Mo at 3.124, 1 Mo at 3.129", "move_off_the_site_ang": 0.01, "bader_charge_e": -0.24, "segregation_on_the_coarser_mesh_eV": 0.007}}, {"height_ang": -9.04, "role": "the reference", "stands_at_eV": 0.0, "r2SCAN": {"without_the_guest": {"neighbours_ang": "8 Mo at 2.728, 6 Mo at 3.150", "bader_charge_e": 0.0}, "neighbours_ang": "8 Mo at 2.803, 4 Mo at 3.122, 2 Mo at 3.129", "move_off_the_site_ang": 0.0, "bader_charge_e": -0.24}}], "relaxation_volume_at_the_reference_from_the_cell's_pressure_r2SCAN_ang3": 3.1, "clean_fault_r2SCAN": {"energy_mJ_per_m2": 637, "expansion_along_the_normal_ang": 0.07, "volume_for_each_site_ang3": 15.7}, "perfect_crystal_r2SCAN": {"space_group": "Im-3m (229)", "unstrained_cell_to_which_the_indices_refer": {"a_ang": 3.151, "b_ang": 3.151, "c_ang": 3.151, "alpha": 90.0, "beta": 90.0, "gamma": 90.0}, "bulk_modulus_at_fixed_shape_and_sites_GPa": 272}, "structures_r2SCAN": {"about": "The atoms are those nearest the guest, in Å from it, with z along the fault's normal.", "cell_ang": [[0.0, -8.912, 0.0], [8.186, 4.456, 0.0], [0.0, 0.0, 36.151]], "at_a_height_of_0.0_ang": ["Cd 0.000 0.000 0.000", "Mo -2.800 0.000 0.000", "Mo -0.841 0.000 -2.680", "Mo -0.841 0.000 2.680", "Mo 1.018 -2.268 -1.378", "Mo 1.018 -2.268 1.378", "Mo 1.018 2.268 -1.378", "Mo 1.018 2.268 1.378", "Mo 2.879 0.000 0.000", "Mo -1.728 2.211 -1.348", "Mo -1.728 2.211 1.348", "Mo -1.728 -2.211 -1.348", "Mo -1.728 -2.211 1.348", "Mo 1.879 0.000 -2.609", "Mo 1.879 0.000 2.609", "Mo -3.576 0.000 -2.618", "Mo -3.576 0.000 2.618", "Mo 0.072 4.456 0.000", "Mo 0.087 -2.235 -3.916", "Mo 0.087 -2.235 3.916", "Mo 0.087 2.235 -3.916", "Mo 0.087 2.235 3.916", "Mo 3.726 -2.220 -1.367", "Mo 3.726 -2.220 1.367", "Mo 3.726 2.220 -1.367", "Mo 3.726 2.220 1.367"], "at_the_reference": ["Cd 0.000 0.000 0.000", "Mo 2.801 0.000 -0.004", "Mo -2.801 0.000 0.004", "Mo -0.926 0.000 -2.645", "Mo 0.926 0.000 2.645", "Mo -0.935 2.290 1.321", "Mo 0.935 2.290 -1.321", "Mo -0.935 -2.290 1.321", "Mo 0.935 -2.290 -1.321", "Mo -1.806 2.204 -1.276", "Mo 1.806 2.204 1.276", "Mo -1.806 -2.204 -1.276", "Mo 1.806 -2.204 1.276", "Mo -1.803 0.000 2.558", "Mo 1.803 0.000 -2.558", "Mo 0.000 -4.456 0.000", "Mo -3.642 -2.228 1.296", "Mo 3.642 2.228 -1.296", "Mo -3.642 2.228 1.296", "Mo 3.642 -2.228 -1.296", "Mo 3.651 0.000 2.580", "Mo -3.651 0.000 -2.580", "Mo 0.003 2.236 3.878", "Mo -0.003 2.236 -3.878", "Mo 0.003 -2.236 3.878", "Mo -0.003 -2.236 -3.878"]}, "run_times": ["r²SCAN relaxation of the perfect crystal, in the DFT code (1 atoms): 13 s on 8 vCPUs (AMD EPYC).", "a search of a boundary's structures on the learned potential PET-MAD (28 atoms): 36 s on 16 vCPUs (Intel Xeon).", "r²SCAN relaxation of a fault, with single points of it and of the perfect crystal, in the DFT code, in which at least one calculation stopped for want of memory (28 atoms): 1,728 s on 16 vCPUs (AMD EPYC).", "a search of a guest's sites and forms on the learned potential PET-MAD (168 atoms): 70 s on 16 vCPUs (AMD EPYC).", "r²SCAN runs of the wide cell without a guest, in the DFT code, 2 runs (168 atoms): 208 to 1,948 s each on 16 vCPUs (AMD EPYC).", "r²SCAN relaxation and single point of a guest at one site, in the DFT code, 5 runs (168 atoms): 2,013 to 2,486 s each on 32 vCPUs (AMD EPYC, Intel Xeon).", "PBEsol search for the perfect crystal's volume, in the DFT code (1 atoms): 5 s on 8 vCPUs (AMD EPYC).", "PBEsol single points on r²SCAN's structures, in the DFT code, 3 runs (168 atoms): 1,103 to 1,597 s each on 16 vCPUs (AMD EPYC, Intel Xeon).", "RPBE search for the perfect crystal's volume, in the DFT code (1 atoms): 6 s on 8 vCPUs (AMD EPYC).", "RPBE single points on r²SCAN's structures, in the DFT code, 3 runs (168 atoms): 1,103 to 1,842 s each on 16 vCPUs (AMD EPYC, Intel Xeon)."]}